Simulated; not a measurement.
{"formula": "Sr2SnN2", "space_group": "Cmce", "property": "orbital make-up of the electronic states", "method": {"name": "r²SCAN, with Löwdin's projections of the states", "program": "our DFT code", "known_error": "In our tests on 61 crystals, our DFT code and VASP agreed within 0.05 eV on a centre and 1 point on a share nine times in ten, but another choice of orbitals often changes a share by 10 to 60% of itself, and typically moves a centre by 0.1 eV, or by 0.3 for an early metal's d and 0.7 for a metal's p."}, "notes": ["Our DFT code projects the states on free atoms' orbitals, made orthogonal by Löwdin's method, and our own script averages over energy, so counts and shares are approximate.", "A shell's centre is the mean energy of the middle 80% of its filled states, over all its element's atoms, and its marks are the means around their 10% and 90% points. Its count includes its share of the bonds, so a formally empty shell has one too.", "What a shell has below the lowest energy that is counted, as in the 2s bands of N, O and F, is left out, so its count can be short.", "Energies are from the Fermi level, and states are counted down to −12 eV, or −17 for Sn 5s. A shell may have gaps between its marks, so its centre is a mean and needn't be a level. Weight in a distant band can pull a mark far out, and the centre too.", "Densities of states are of both spins, and are converged to about 5%, except beside narrow peaks and in dips. Those at the Fermi level are averaged over about 0.1 eV, so beside a steep edge they take in its tail.", "The rest of the states lies in shells that aren't named, such as most elements' outer s, or in no orbital, as between the atoms. Most metals' empty p shells aren't projected on, so their neighbours' counts and shares take in part of that weight.", "The empty d shell of Sr is projected on for the shares, and not for the counts.", "The d shell of Sr is wide enough to take in part of the neighbours' states, so its weight at the Fermi level can be too high.", "These states are calculated without spin–orbit coupling, which would split Sn 5p."], "caution": "The crystal's structure or ground state is in some doubt; see the notes after the results.", "structure": {"cell": {"a": 5.435, "b": 11.75, "c": 12.643}, "sites": [["Sr", "8f", 0, 0.0422, 0.1403], ["Sr", "8f", 0, 0.1414, 0.55], ["Sn", "8f", 0, 0.2433, 0.3153], ["N", "8f", 0, 0.0708, 0.3586], ["N", "8f", 0, 0.1553, 0.949]], "relaxed_in": "r²SCAN", "starting_structure": "a guess, made by putting other elements into another crystal's structure, and relaxing or resizing it with learned potentials"}, "values": {"filled_shells": {"Sn 5s": {"electrons_per_atom": 1.3, "centre_eV": -7.39, "lower_mark_eV": -13.6, "upper_mark_eV": -3.4}, "Sn 5p": {"electrons_per_atom": 2.1, "centre_eV": -3.01, "lower_mark_eV": -5.7, "upper_mark_eV": -1.2}, "N 2p": {"electrons_per_atom": 4.6, "centre_eV": -1.97, "lower_mark_eV": -3.8, "upper_mark_eV": -1.1}}, "states_at_the_fermi_level_per_eV_per_atom": 0.048, "mean_states_per_eV_per_atom_in_ranges_from_the_fermi_level": {"−1.5 to 0 eV": 0.57, "−0.3 to 0 eV": 0.083, "0 to 0.3 eV": 0.065, "0 to 1.5 eV": 0.076}, "shares_at_the_fermi_level_percent": {"N 2p": 47, "Sn 5p": 24, "Sr 4d": 16, "Sn 5s": 8, "the rest": 5}, "states_at_the_fermi_level_per_eV_per_atom_of_its_element": {"Sr 4d": 0.019, "Sn 5s": 0.019, "Sn 5p": 0.058, "N 2p": 0.057}}, "ground_state": {"method": "r²SCAN", "program": "our DFT code", "energy_above_hull_meV_per_atom": 5, "magnetic_order": "none"}, "notes_on_the_results": {"notes": ["Within 1.5 eV of the Fermi level the density of states, per eV and atom and averaged over about 0.1 eV, is highest (1.71) at −1.35 eV. It stays above half of that from −1.63 to −1.07 eV, which reaches beyond those 1.5 eV. Within 1.5 eV of the Fermi level it is lowest (0.030) at +0.05 eV.", "The remaining notes are on the crystal's structure and ground state.", "The crystal lies 5 meV per atom above another structure of this formula, one built by analogy with a form of Sr₂GeN₂, in space group P4_2/mbc.", "The ground state's bands, in r²SCAN, touch or overlap only slightly, and that functional can close a real gap."]}, "run_times": {"this_property": ["Our DFT code, r²SCAN single point with density of states, 2 runs (20 atoms, 147 k-points, 1,014-point k-mesh for the density of states): 64 to 71 s each on 16 vCPUs (AMD EPYC).", "Of these, the runs added for the analysis of the shells (methods run: r²SCAN) used 17 vCPU-minutes.", "Of these, the runs added for the analysis of the Fermi level (methods run: r²SCAN) used 19 vCPU-minutes.", "A calculation may also rest on runs that weren't added for it."]}}